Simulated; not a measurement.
{"series": "Ordered monolayers: R = 11-aminoundecyl; bare Ir(111); 5.24 molecules per nm²", "what_changes": "the head", "about": "These values are gathered from the members' own records, and the series may have further members that aren't given here. A pair of members is compared in the methods that have both. The methods disagree on it if two put it in opposite orders, each by more than any stated margin, and it's otherwise too close to tell if one is within that margin. Signs are counted likewise. A percentage is null where the mean size is within the margin. Agreement between methods doesn't show that they're right.", "quantities": [{"quantity": "the energy of the equation, per molecule, in eV"}, {"quantity": "the change of work function, in eV", "methods_and_checks": ["Plane-wave PAW DFT in VASP 6.6.1, at 0 K with no vibrations. rev-vdW-DF2 relaxed the structures, and r²SCAN+rVV10, optB88-vdW and BEEF-vdW are single points on those. These calculations missed our marks against measured monolayers, as their changes of work function are off by 69 to 87%, mostly too negative, and their energies are unchecked. A second, harder search of 55 random layers found a packing over 0.1 eV lower for 3 of them, by up to 0.3 eV (16%). It moved their changes of work function, which depend strongly on the packing, by about 0.14 eV (12%) on average, and by up to 1.6 eV."], "members": [{"member": "R–COOH → RCOO* + ½ H₂", "rev-vdW-DF2": -3.21, "r²SCAN+rVV10": -3.22, "optB88-vdW": -3.14, "BEEF-vdW": -2.99}, {"member": "R–PO(OH)₂ → RPO₃H* + ½ H₂", "rev-vdW-DF2": -3.54, "r²SCAN+rVV10": -3.53, "optB88-vdW": -3.48, "BEEF-vdW": -3.32}, {"member": "R–SH → RS* + ½ H₂", "rev-vdW-DF2": -2.67, "r²SCAN+rVV10": -2.67, "optB88-vdW": -2.61, "BEEF-vdW": -2.47}], "agreement": {"margin": 0.3, "all methods": {"on_each_member's_sign": {"agree": 3, "disagree": 0}, "on_each_pair's_order": {"agree": 3, "disagree": 0}}, "r²SCAN+rVV10 against rev-vdW-DF2": {"on_each_member's_sign": {"agree": 3, "disagree": 0}, "on_each_pair's_order": {"agree": 3, "disagree": 0}, "mean_difference": 0.0, "mean_absolute_difference_as_percent_of_the_mean_size": 0.2, "mean_absolute_difference_in_changes_between_members_as_percent_of_their_mean_size": 2.3}, "optB88-vdW against rev-vdW-DF2": {"on_each_member's_sign": {"agree": 3, "disagree": 0}, "on_each_pair's_order": {"agree": 3, "disagree": 0}, "mean_difference": 0.0633, "mean_absolute_difference_as_percent_of_the_mean_size": 2.0, "mean_absolute_difference_in_changes_between_members_as_percent_of_their_mean_size": 1.1}, "BEEF-vdW against rev-vdW-DF2": {"on_each_member's_sign": {"agree": 3, "disagree": 0}, "on_each_pair's_order": {"agree": 3, "disagree": 0}, "mean_difference": 0.213, "mean_absolute_difference_as_percent_of_the_mean_size": 6.8, "mean_absolute_difference_in_changes_between_members_as_percent_of_their_mean_size": 2.3}}}]}